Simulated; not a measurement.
{"film": "amorphous In–Zn oxide (In:Zn = 1:5)", "defect": "one added O", "series": "Added O atoms in amorphous In–Zn oxide (In:Zn = 1:5), from site to site", "method": "Plane-wave PAW DFT in our DFT code, at the one k-point (¼, ¼, ¼) and at the film's own fixed lattice. r²SCAN found the structures, with the middle of a smooth cutoff at 330 eV in the searches and then at 540 eV. HSE06, DD-PBE0 and HISS are single points at those structures, at 510 eV. DD-PBE0 has 1/ε∞ = 0.253 of exact exchange, by the film's calculated ε∞, and HISS is a double range-separated hybrid. An even number of electrons was relaxed without spin, and then tested for a lower magnetic state in r²SCAN, but in the hybrids only at a peroxide's saddles with a narrow gap. \"HSE06, relaxed\" is no single point, but has each structure converged again in HSE06. At each charge DFT relaxed starting structures about the site. Where a first round of those gave a form of the wanted sort, with an even number of electrons, a learned potential proposed more. The lowest form of that sort was taken, which needn't be the lowest in the cell. Where hops were searched, it then settled, step by step, into any lower minimum that it reaches with its charge kept, either over less than 0.2 eV or, if that minimum is no hop away, by a way no higher than its lowest hop. The film wasn't annealed about it. At −2 the added O is an oxide ion like the rest, and is taken to be the one that is left over when all O are matched to the perfect film's sites by the least movement. At 0 two O are bonded, as a peroxide. The first starts lay within about 3.5 Å of the chosen O, and were followed wherever they relaxed to. The charge −1, which has one hole within 4.2 Å of the added O, was searched from their forms. A single hole counts as trapped if two atoms have at least 0.45 of its spin in r²SCAN, by Hirshfeld's moments. r²SCAN tends to spread a hole, and to distort the film too little about it. It may find none where a hybrid would, and the hybrids' single points may bind one too weakly. That, or a missed form, would make the correlation energy U too low. So a hole was also relaxed in HSE06 directly, with the metals pushed back from one O near the defect, and the spin set there. It began from r²SCAN's lowest minimum, or from the form with no hole, and r²SCAN's starts may include its result. In \"HSE06, relaxed\", levels and comparisons between sites take the lower of the two forms, unless that hole went over 4.2 Å away. Where it's over 0.1 eV the lower, those comparisons leave out the other methods' values that involve this charge, as a film's means always do. They leave out those values in every method where HSE06's hole didn't stay at the defect, and r²SCAN's lies over 0.2 eV above one that spread or went elsewhere. A hop moves the defect by over 1.5 Å, or changes which anions are bonded to each other. It keeps its charge all the way, and in r²SCAN has a barrier back of at least 0.15 eV. Ways on which the charge leaves for a band weren't aimed at, and don't count. An oxide ion often moves by pushing on the next, so any O within 3 Å of it may make that move. But where the spare's own place moves no more than 1.5 Å, it's called a rearrangement, and isn't ranked among the ion's hops. A peroxide's paths were searched without spin, so a lower one on which its two holes part would be missed. A hop's barrier is r²SCAN's highest saddle over the start, with no zero-point energy or correction for images. Where it has several, those within 0.1 eV of that one were tested too, and some lower ones, as where its prefactor is large. So was every saddle at which a peroxide's bond is over 1.6 Å long, or shared with a third O, as the hybrids raise those. Its rate adds the waiting time over any of them that lengthens the wait by a quarter or more in some method. An untested one may still be the slowest. A rate is along that one way, and counts no time in any minimum but the start. A hop's end may fall further. A single hop may be undone, so these aren't the activation energies of diffusion. Climbing-image nudged elastic bands (NEBs) ran towards the likeliest neighbouring minima. A saddle was sought at each hump, and any that converged was relaxed down both sides, until saddles, or NEBs with no hump, joined the two ends, or a few rounds had run. The lowest hops found are given, with each sort of end in turn. Rates are from harmonic transition-state theory with quantum modes and no thermal expansion, times Skodje and Truhlar's tunnelling factor for a parabolic barrier. A prefactor is one saddle's rate divided by exp(−barrier/kT), so it includes the zero-point energy, which the barrier leaves out. Every method's rate has r²SCAN's prefactor, in which any other mode within 15 cm⁻¹ of zero counts as 15. The modes are the whole cell's, at the lower cutoff. Structures and charges are r²SCAN's. A way that was still unjoined after a few rounds of NEBs was dropped, unless those put it under every joined hop, in which case more were run. In, Ga and Zn count as bonded to O, F or N within 2.65, 2.35 and 2.5 Å, and to Cl within 0.35 more. Two anions are bonded within 2.1 Å, or 2.3 with Cl. A metal's count of O leaves out an added O₂. Its bond to O is broken or made if it passes that length by 0.15 Å on both sides.", "film's_making": "The film is modelled by 6 cubic, periodic and stoichiometric cells of 150 atoms, with no surface and no hydrogen of their own. A learned potential cooled each from a melt, at 30 K/ps from 1,900 to 700 K, at no pressure. Most compositions were cooled more slowly, but those like this one then tend to crystallise. 2 more of this film's cells were dropped for beginning to crystallise. r²SCAN relaxed the cells to zero pressure, though a cube keeps a shear stress of about 1 GPa, and aged them: it put a vacancy (neutral, and +2) or a proton at each O, or a hydride beside each metal atom, relaxed, undid that and relaxed again, and kept any form that was over 0.04 eV lower with no O–O or metal–metal bond. A wider search can still find lower ones. A sputtered or ALD film isn't made so, and its structure may differ.", "known_errors": "At 14 sites of seven such defects in two compositions, r²SCAN's search was repeated with about twice the starts and paths. Two, of F and Cl in an O's place, found lower starts and hadn't ended. Of the others' 14 lowest barriers, eight stayed within 0.05 eV, and six fell, by 3 to 23%, so a lower hop is often missed. Converged again in cells four times as large, in r²SCAN at the lower cutoff, 13 barriers moved by 0.06 eV (root mean square; 4% of their mean), and one of them by about 20%. Another, which moves 26 atoms, didn't converge there. At the same structures, 94 r²SCAN barriers, none of them O₂'s, differed in VASP by 0.05 eV (root mean square; 4% of their mean), and the oxide ion's by 9%. Against the RPA at the same structures, 131 barriers of F, Cl, N₂ and the oxide ion differed by 8% in r²SCAN, 4% in HSE06, 5% in DD-PBE0 and 14% in HISS (root mean squares, over their mean of 1.3 eV). But 31 of a peroxide were on average 5% under the RPA's in r²SCAN, and 28% over it in HSE06, 33% in DD-PBE0 and 55% in HISS. These defects' prefactors weren't tested, and nor was the harmonic approximation.", "lab_check": "We know of no measured barrier or rate that is surely this defect's, so these values are unchecked.", "cell": {"atoms": "In12 Zn60 O78", "side_Å": 12.24, "film's_density_g/cm³": 5.92}, "site": "cell 2, site 143, an O that was chosen at random, apart from its cell's others", "charges": [{"charge": "−2", "start": {"it_is": "an oxide ion", "its_anions": [{"atom": "O", "its_metals_(and_how_many_O_each_has)": "Zn at 1.94 Å (4 O), Zn at 1.96 Å (4 O), Zn at 2.01 Å (4 O), Zn at 2.02 Å (5 O)", "Bader_charge_e": -1.29}]}, "other_charges'_lowest_forms,_with_electrons_at_the_conduction_edge": {"0": {"away_Å": 2.1, "over_this_start,_with_that_move_but_no_barrier_eV": {"r²SCAN": 0.91, "HSE06": 1.29, "DD-PBE0": 1.92, "HISS": 2.21, "HSE06, relaxed": 1.31}}, "−1": {"away_Å": 0.1, "over_this_start,_with_that_move_but_no_barrier_eV": {"HSE06, relaxed": 1.11}}}, "search": "43 relaxations at neighbouring places, 40 NEBs and 41 saddles, some of which may be the same", "hops": [{"hop": "the spare oxide ion moves on", "the_spare's_place_moves,_whichever_O_takes_it,_by_Å": 3.61, "saddles_on_the_way": 4, "film's_change": {"furthest_move": "O by 2.40 Å", "move_over_0.5_Å": "7 O, 2 Zn and 1 In", "bonds_broken": "3 In–O and 6 Zn–O", "bonds_made": "2 In–O and 7 Zn–O"}, "saddle": {"its_unstable_mode_moves_most": "O", "moving_O's_metals": "Zn at 1.90 Å (4 O), Zn at 1.93 Å (4 O), Zn at 1.98 Å (4 O)", "atoms_within_3.5_Å_of_the_moving_O_xyz": "O 0.00 0.00 0.00; Zn 0.32 -1.57 -1.02; Zn 0.84 1.65 0.53; Zn -1.72 -0.55 0.81; Zn -1.91 1.17 -1.40; In 0.74 -1.08 2.31; O 0.83 -2.56 0.62; Zn 1.20 1.34 -2.14; O -0.38 2.25 -1.65; O -2.47 1.24 0.77; O 1.36 0.95 2.41; O -2.00 -2.33 0.23; O 2.41 1.89 -0.65; O -1.60 -0.62 2.78; O -0.74 -2.29 -2.47; O 3.03 -0.91 1.37", "imaginary_wavenumber_cm⁻¹": 102}, "end": {"it_is": "an oxide ion", "its_anions": [{"atom": "O", "its_metals_(and_how_many_O_each_has)": "Zn at 2.01 Å (4 O), Zn at 2.06 Å (5 O), In at 2.12 Å (5 O), In at 2.23 Å (6 O), Zn at 2.41 Å (5 O)", "Bader_charge_e": -1.3}]}, "end_over_the_start_eV": {"r²SCAN": 0.52, "HSE06": 0.53, "DD-PBE0": 0.54, "HISS": 0.6, "HSE06, relaxed": 0.53}, "barrier_eV": {"r²SCAN": 0.74, "HSE06": 0.81, "DD-PBE0": 0.81, "HISS": 0.92, "HSE06, relaxed": 0.81}, "barrier's_range_across_methods": {"eV": 0.18, "percent_of_their_mean": 22}, "zero-point_change_eV": -0.05, "rates": {"100 °C": {"prefactor_THz": 370.0, "log10_of_the_rate_per_second": {"HSE06": 3.7, "DD-PBE0": 3.6, "HISS": 2.2, "HSE06, relaxed": 3.7}, "range_in_decades": 1.5}, "250 °C": {"prefactor_THz": 330.0, "log10_of_the_rate_per_second": {"HSE06": 6.7, "DD-PBE0": 6.7, "HISS": 5.7, "HSE06, relaxed": 6.8}, "range_in_decades": 1.1}, "400 °C": {"prefactor_THz": 320.0, "log10_of_the_rate_per_second": {"HSE06": 8.5, "DD-PBE0": 8.4, "HISS": 7.6, "HSE06, relaxed": 8.5}, "range_in_decades": 0.8}}}, {"hop": "the spare oxide ion moves on", "the_spare's_place_moves,_whichever_O_takes_it,_by_Å": 5.81, "saddles_on_the_way": 6, "film's_change": {"furthest_move": "O by 2.28 Å", "move_over_0.5_Å": "8 O and 3 Zn", "bonds_broken": "2 In–O and 9 Zn–O", "bonds_made": "1 In–O and 11 Zn–O"}, "saddle": {"its_unstable_mode_moves_most": "O", "moving_O's_metals": "Zn at 1.81 Å (4 O), In at 1.99 Å (6 O), Zn at 1.99 Å (5 O)", "atoms_within_3.5_Å_of_the_moving_O_xyz": "O 0.00 0.00 0.00; Zn -0.83 -1.61 0.18; In 1.46 0.89 1.02; Zn -0.28 0.84 -1.78; O -0.92 -1.06 -2.05; O 1.89 1.19 -1.51; O -0.10 2.42 1.30; Zn 2.44 -0.64 -1.30; O 0.23 -2.38 1.86; O 2.94 -0.96 0.60; Zn -2.07 2.30 1.26; O 1.14 0.44 3.12; O -0.70 2.81 -1.79; Zn 0.37 -2.56 -2.30", "imaginary_wavenumber_cm⁻¹": 97}, "end": {"it_is": "an oxide ion", "its_anions": [{"atom": "O", "its_metals_(and_how_many_O_each_has)": "Zn at 2.12 Å (5 O), Zn at 2.15 Å (5 O), In at 2.15 Å (6 O), In at 2.18 Å (6 O), Zn at 2.19 Å (5 O)", "Bader_charge_e": -1.32}]}, "end_over_the_start_eV": {"r²SCAN": 0.21, "HSE06": 0.28, "DD-PBE0": 0.29, "HISS": 0.37, "HSE06, relaxed": 0.28}, "barrier_eV": {"r²SCAN": 0.93, "HSE06": 0.98, "DD-PBE0": 0.98, "HISS": 0.99, "HSE06, relaxed": 0.98}, "barrier's_range_across_methods": {"eV": 0.06, "percent_of_their_mean": 6}, "zero-point_change_eV": -0.02, "rates": {"100 °C": {"prefactor_THz": 91.0, "log10_of_the_rate_per_second": {"HSE06": 0.8, "DD-PBE0": 0.7, "HISS": 0.6, "HSE06, relaxed": 0.8}, "range_in_decades": 0.2}, "250 °C": {"prefactor_THz": 97.0, "log10_of_the_rate_per_second": {"HSE06": 4.6, "DD-PBE0": 4.6, "HISS": 4.4, "HSE06, relaxed": 4.6}, "range_in_decades": 0.2}, "400 °C": {"prefactor_THz": 100.0, "log10_of_the_rate_per_second": {"HSE06": 6.7, "DD-PBE0": 6.7, "HISS": 6.6, "HSE06, relaxed": 6.7}, "range_in_decades": 0.1}}, "notes": ["At the end, in r²SCAN, the highest filled level lies over the conduction edge or within 0.3 eV of it, so in a larger cell the band may take its electrons."]}], "barriers_of_the_other_hops_that_were_found,_in_r²SCAN_at_the_lower_cutoff_eV": [1.16, 1.55, 1.79], "notes": ["While its hops were searched, it settled 0.09 eV under the first search's lowest form, in r²SCAN, and they start from there.", "r²SCAN's search also met a minimum 0.35 eV under the start, with the defect 6.2 Å away and 16 of the atoms moved by over 0.5 Å. That may be a gain of the film's own.", "At the start, in r²SCAN, the highest filled level lies over the conduction edge or within 0.3 eV of it, so in a larger cell the band may take its electrons."]}, {"charge": "0", "start": {"it_is": "a peroxide ion", "bonds": ["O–O at 1.495 Å"], "its_anions": [{"atom": "O", "its_metals_(and_how_many_O_each_has)": "Zn at 1.96 Å (4 O), Zn at 1.97 Å (4 O), Zn at 2.09 Å (4 O)", "Bader_charge_e": -0.75}, {"atom": "O", "its_metals_(and_how_many_O_each_has)": "Zn at 2.09 Å (5 O), Zn at 2.15 Å (5 O)", "Bader_charge_e": -0.68}]}, "other_charges'_lowest_forms,_with_electrons_at_the_conduction_edge": {"−1": {"away_Å": 2.2, "over_this_start,_with_that_move_but_no_barrier_eV": {"HSE06, relaxed": -0.2}}, "−2": {"away_Å": 2.1, "over_this_start,_with_that_move_but_no_barrier_eV": {"r²SCAN": -0.91, "HSE06": -1.29, "DD-PBE0": -1.92, "HISS": -2.21, "HSE06, relaxed": -1.31}}}, "search": "36 relaxations at neighbouring places, 16 NEBs and 22 saddles, some of which may be the same", "hops": [{"hop": "the O–O bond passes to another pair of O", "saddles_on_the_way": 1, "film's_change": {"furthest_move": "O by 1.62 Å", "move_over_0.5_Å": "1 O and 1 Zn", "bonds_broken": "1 Zn–O"}, "saddle": {"its_unstable_mode_moves_most": "O", "bonds": ["O–O at 2.045 Å", "O–O at 1.907 Å"], "its_anions": [{"atom": "O", "its_metals_(and_how_many_O_each_has)": "Zn at 1.91 Å (4 O), Zn at 1.92 Å (4 O), Zn at 2.00 Å (4 O)", "Bader_charge_e": -1.07}, {"atom": "O", "its_metals_(and_how_many_O_each_has)": "Zn at 1.98 Å (5 O), Zn at 2.04 Å (4 O), In at 2.17 Å (5 O), Zn at 2.41 Å (5 O)", "Bader_charge_e": -1.02}, {"atom": "O", "its_metals_(and_how_many_O_each_has)": "Zn at 1.95 Å (5 O), Zn at 2.25 Å (5 O), Zn at 2.40 Å (5 O)", "Bader_charge_e": -0.65}], "moving_O's_metals": "Zn at 1.95 Å (5 O), Zn at 2.25 Å (5 O), Zn at 2.40 Å (5 O)", "atoms_within_3.5_Å_of_the_moving_O_xyz": "O 0.00 0.00 0.00; O -0.81 -0.22 1.71; Zn 1.36 0.69 1.21; O 0.54 0.04 -1.97; Zn -2.05 0.36 -0.85; Zn -1.12 -1.96 0.82; O -1.87 -1.69 -0.90; O -1.87 2.03 0.28; Zn -0.36 -1.63 -2.22; Zn 2.28 -1.78 0.73; O 1.66 2.47 0.55; O 0.66 -2.74 1.10; Zn -0.24 3.07 0.16; Zn 2.41 -0.21 -2.29; O 3.22 0.00 0.96; In -2.42 1.15 2.21", "imaginary_wavenumber_cm⁻¹": 309}, "end": {"it_is": "a peroxide ion", "bonds": ["O–O at 1.499 Å"], "its_anions": [{"atom": "O", "its_metals_(and_how_many_O_each_has)": "Zn at 2.03 Å (5 O), Zn at 2.08 Å (4 O), In at 2.20 Å (5 O)", "Bader_charge_e": -0.77}, {"atom": "O", "its_metals_(and_how_many_O_each_has)": "Zn at 1.91 Å (4 O), Zn at 2.38 Å (5 O)", "Bader_charge_e": -0.65}]}, "end_over_the_start_eV": {"r²SCAN": 0.29, "HSE06": 0.29, "DD-PBE0": 0.29, "HISS": 0.26, "HSE06, relaxed": 0.29}, "barrier_eV": {"r²SCAN": 0.87, "HSE06": 1.27, "DD-PBE0": 1.29, "HISS": 1.58, "HSE06, relaxed": 1.27}, "barrier's_range_across_methods": {"eV": 0.72, "percent_of_their_mean": 57}, "zero-point_change_eV": -0.03, "rates": {"100 °C": {"prefactor_THz": 7.8, "log10_of_the_rate_per_second": {"r²SCAN": 1.2, "HSE06": -4.3, "DD-PBE0": -4.6, "HISS": -8.5, "HSE06, relaxed": -4.3}, "range_in_decades": 9.7}, "250 °C": {"prefactor_THz": 6.7, "log10_of_the_rate_per_second": {"r²SCAN": 4.5, "HSE06": 0.6, "DD-PBE0": 0.4, "HISS": -2.4, "HSE06, relaxed": 0.6}, "range_in_decades": 6.9}, "400 °C": {"prefactor_THz": 6.3, "log10_of_the_rate_per_second": {"r²SCAN": 6.3, "HSE06": 3.3, "DD-PBE0": 3.1, "HISS": 1.0, "HSE06, relaxed": 3.3}, "range_in_decades": 5.4}}}], "barriers_of_the_other_hops_that_were_found,_in_r²SCAN_at_the_lower_cutoff_eV": [1.01, 1.12, 1.17, 1.42, 1.61], "notes": ["r²SCAN's search also met a minimum 0.32 eV under the start, with the defect 3.3 Å away and 3 of the atoms moved by over 0.5 Å.", "In r²SCAN, HSE06, DD-PBE0, HISS and relaxed HSE06, another charge's lowest form lies under the top of every hop that was found, so it may sooner change its charge in a film that has free electrons. Doing so in place may take more."]}], "note_on_the_runs": "A run of rough relaxations has up to four, with the time of all and the steps of the longest.", "run_times": ["rough r²SCAN relaxations of a search, in our DFT code, 21 runs (151 atoms): 216 to 810 s each on 4 vCPUs (AMD EPYC, AMD EPYC 9755, Intel Xeon).", "rough r²SCAN bands, with their saddles and descents, in our DFT code, 56 runs (151 atoms): 182 to 4,014 s each on 4 vCPUs (AMD EPYC, AMD EPYC 9755, Intel Xeon).", "r²SCAN saddle search and single point, in our DFT code, 3 runs (151 atoms): 219 to 298 s each on 8 vCPUs (AMD EPYC 9755).", "single points in HSE06, DD-PBE0, HISS, with the search for lower states, in our DFT code, 6 runs (151 atoms): 35 to 49 s each on one H100.", "HSE06 saddle search and single point, in our DFT code, 3 runs (151 atoms): 22 to 27 s each on one H100.", "r²SCAN relaxation and single point, in our DFT code, 3 runs (151 atoms): 162 to 225 s each on 8 vCPUs (AMD EPYC 9755).", "HSE06 relaxation and single point, in our DFT code, 3 runs (151 atoms): 22 to 34 s each on one H100.", "the whole cell's rough r²SCAN force constants, by finite differences, in our DFT code, 6 runs (151 atoms): 143 to 184 s each on one H100.", "single points in r²SCAN, HSE06, DD-PBE0, HISS, with the search for lower states, in our DFT code, 2 runs (151 atoms): 49 to 57 s each on one H100."]}